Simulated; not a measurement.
{"material": "P6₃mc CdSe(10-10) on F-43m InSb(110)", "family": "junctions of semiconductors and insulators", "design": {"substrate": "InSb", "film": "CdSe", "fit": 1}, "method": "One abrupt interface between two stoichiometric slabs in vacuum, at 0 K, with the film strained to the substrate. Indices are on the axes of each space group's standard setting. Each crystal was relaxed beforehand in r²SCAN+rVV10 in VASP. The learned potential PET-MAD ranked its faces and endings, and with D3 chose the arrangement, and but for magnetic metals and some other magnets set the film's thinning and inner displacements and each slab's far face, which DFT holds as they are. r²SCAN+rVV10 in our DFT code (PAW, 480 eV, dipole correction) relaxed up to 6 Å on each side of the interface, and the same atoms of each slab alone, for up to three pairs of endings. The values are those of the pair with the highest work of separation less the cost of its two cuts, which is the potential's less what the bare slabs gain in DFT. Band edges are those of the unstrained bulk crystals in HSE06, plus any spin–orbit shift from r²SCAN in VASP, lined up by the atoms' potentials in each slab's middle, and followed to the interface along any field there.", "check_against_measurements": {"summary": "The valence offsets were compared with published measurements on 103 pairs, whatever face was measured, and the conduction offsets on 40, many of them derived from measured gaps. They were 0.91 and 0.93 eV off (root mean square). Half of the valence offsets were within 0.38 eV, but 19 missed by over 1 eV, and the worst by 3.9 eV. Sorted afterwards, those with a face that is said to be made neutral by a partly filled plane, or with a warning of a field, did no better than predicting no change, and those with a gap of over 6 eV were about 1.2 eV off. The work and the dipole are unchecked. About a fifth of the library was added after this comparison: most of its magnets, ordered alloys and semimetals, every crystal of over 24 atoms, and those with Pr, Nd or a noble gas.", "properties": {"valence offset": {"bar": "missed, with a mean error in a change of 0.92 eV, against a bar of 0.35 and 1.76 for predicting no change", "least_change_taken_as_resolved": "0.95 eV"}, "conduction offset": {"bar": "missed, with a mean error in a change of 0.70 eV, against a bar of 0.35 and 1.42 for predicting no change", "least_change_taken_as_resolved": "0.95 eV"}}}, "known_limit": "Our DFT code often warns that a k-mesh, which is shifted off Γ, lacks the crystal's symmetry. For 107 bulk crystals with that warning, the HSE06 gaps were within 0.1 eV of VASP's. Its effect on the slabs is untested.", "warnings": ["Nothing tests how far the two crystals would react in time, or whether this interface could be grown. Other faces, endings or oxygen contents can give very different values."], "caution": "Some of these results are doubtful; see the notes after them.", "substrate": {"formula": "InSb", "space_group": "F-43m", "lattice_lengths_A": [6.528, 6.528, 6.528], "face": "(110)", "cells_in_the_ending": 1, "outer_planes_before_relaxing": "InSb, InSb at 2.3 Å", "on_the_relaxed_bare_face": "each element's outermost atom lies at a depth of 0.0 Å for Sb and 0.8 Å for In", "hse06_gap_eV": 0.09, "r2scan_rvv10_gap_without_spin_orbit_coupling_eV": 0.09, "spin_orbit_coupling_included": true, "bare_ionisation_energy_eV": 4.59, "bare_electron_affinity_eV": 4.5}, "film": {"formula": "CdSe", "space_group": "P6_3mc", "lattice_lengths_A": [4.328, 4.328, 7.049], "face": "(10-10)", "cells_in_the_ending": 1, "outer_planes_before_relaxing": "CdSe, CdSe at 1.2 Å", "on_the_relaxed_bare_face": "each element's outermost atom lies at a depth of 0.0 Å for Se and 0.9 Å for Cd", "note": "The lattice lengths are the unstrained crystal's, and the bare levels the strained film's.", "hse06_gap_eV": 1.46, "r2scan_rvv10_gap_without_spin_orbit_coupling_eV": 1.08, "spin_orbit_coupling_included": true, "bare_ionisation_energy_eV": 6.22, "bare_electron_affinity_eV": 4.76}, "fit": "5 cells of CdSe(10-10) on 5 of InSb(110), with [1-21-3] along [1-1-2], in 150.6 Å² and 220 atoms; the film is strained by +2.3% and −3.5% in the plane and +0.7% along its normal", "values": {"valence_offset_eV": -1.24, "conduction_offset_eV": 0.13, "work_of_separation_J_per_m2": 0.36, "shortest_distance_across_A": 2.67, "interface_dipole_eV": 0.38, "alignment": "between types I and II, as the two conduction edges are nearly level"}, "standard_errors": {}, "definitions": {"valence_offset_eV": "The film's valence edge less the substrate's.", "conduction_offset_eV": "The film's conduction edge less the substrate's.", "work_of_separation_J_per_m2": "The energy to part the interface into two relaxed slabs, with the film still strained.", "shortest_distance_across_A": "The shortest distance between an atom of the substrate and one of the film.", "interface_dipole_eV": "How far joining raises the film's levels against the substrate's, from where a common vacuum level puts them."}, "search": ["the learned potential PET-MAD, with D3's dispersion, relaxed 32 placings, and has a work of separation of 0.39 J/m² for this one", "InSb ends, before relaxing and in one cell of its face, in InSb, InSb at 2.3 Å", "CdSe ends, before relaxing and in one cell of its face, in CdSe, CdSe at 1.2 Å"], "other_endings": [], "bonding": "shortest distance across 2.67 Å (Se–In, the film's atom first); contacts within 1.17 times their covalent radii and 0.7 Å of both atoms' shortest: Se–In 2.0 per nm² at 2.67–2.78 Å, Se–Sb 1.3 per nm² at 2.67–2.69 Å, Cd–In 1.3 per nm² at 2.72–2.77 Å, Cd–Sb 2.7 per nm² at 2.81–3.25 Å", "structure": {"cell_A": [[4.616, 6.528, 0.0], [-13.847, 13.055, 0.0], [0.0, 0.0, 57.6]], "symbols": "In Sb In Sb In Sb In Sb In Sb In Sb In Sb In Sb In Sb In Sb In Sb In Sb In Sb In Sb In Sb In Sb In Sb In Sb In Sb In Sb In Sb In Sb In Sb In Sb In Sb In Sb In Sb In Sb In Sb In Sb In Sb In Sb In Sb In Sb In Sb In Sb In Sb In Sb In Sb In Sb In Sb In Sb In Sb In Sb In Sb In Sb In Sb In Sb In Sb In Sb Cd Se Cd Se Cd Se Cd Se Cd Se Cd Se Cd Se Cd Se Cd Se Cd Se Cd Se Cd Se Cd Se Cd Se Cd Se Cd Se Cd Se Cd Se Cd Se Cd Se Cd Se Cd Se Cd Se Cd Se Cd Se Cd Se Cd Se Cd Se Cd Se Cd Se Cd Se Cd Se Cd Se Cd Se Cd Se Cd Se Cd Se Cd Se Cd Se Cd Se Cd Se Cd Se Cd Se Cd Se Cd Se Cd Se Cd Se Cd Se Cd Se Cd Se Cd Se Cd Se Cd Se Cd Se Cd Se Cd Se Cd Se Cd Se Cd Se Cd Se", "substrate_atoms": 100, "positions_from_the_learned_potential_A": [[-6.93, 16.79, 7.75], [-9.23, 18.15, 6.93], [-9.22, 13.0, 9.43], [-6.92, 14.64, 9.53], [-6.92, 16.32, 11.8], [-9.23, 17.95, 11.8], [-9.23, 13.06, 14.11], [-6.92, 14.69, 14.11], [-6.92, 16.32, 16.42], [-9.23, 17.95, 16.42], [-9.23, 13.06, 18.73], [-6.92, 14.69, 18.73], [-6.92, 16.32, 21.03], [-9.23, 17.95, 21.03], [-9.23, 13.06, 23.34], [-6.92, 14.69, 23.34], [-6.97, 16.2, 25.66], [-9.26, 17.78, 25.44], [-9.4, 13.02, 27.91], [-7.18, 14.83, 28.12], [-2.31, 10.26, 7.75], [-4.62, 11.63, 6.93], [-4.61, 6.47, 9.43], [-2.3, 8.11, 9.53], [-2.31, 9.79, 11.8], [-4.62, 11.42, 11.8], [-4.62, 6.53, 14.11], [-2.31, 8.16, 14.11], [-2.31, 9.79, 16.42], [-4.62, 11.42, 16.42], [-4.62, 6.53, 18.73], [-2.31, 8.16, 18.73], [-2.31, 9.79, 21.03], [-4.62, 11.42, 21.03], [-4.62, 6.53, 23.34], [-2.31, 8.16, 23.34], [-2.35, 10.01, 25.52], [-4.6, 11.68, 25.8], [-4.52, 6.21, 27.96], [-2.42, 8.31, 27.76], [-6.93, 10.26, 7.75], [-9.23, 11.63, 6.93], [-4.61, 13.0, 9.43], [-6.92, 8.11, 9.53], [-6.92, 9.79, 11.8], [-9.23, 11.42, 11.8], [-4.62, 13.06, 14.11], [-6.92, 8.16, 14.11], [-6.92, 9.79, 16.42], [-9.23, 11.42, 16.42], [-4.62, 13.06, 18.73], [-6.92, 8.16, 18.73], [-6.92, 9.79, 21.03], [-9.23, 11.42, 21.03], [-4.62, 13.06, 23.34], [-6.92, 8.16, 23.34], [-6.77, 9.88, 25.6], [-9.26, 11.33, 25.66], [-4.54, 13.75, 27.91], [-6.53, 8.24, 27.87], [2.3, 3.73, 7.75], [0.0, 5.1, 6.93], [-9.22, 19.53, 9.43], [-11.53, 14.64, 9.53], [2.31, 3.26, 11.8], [0.0, 4.9, 11.8], [0.0, 0.0, 14.11], [-11.54, 14.69, 14.11], [-11.54, 16.32, 16.42], [0.0, 4.9, 16.42], [0.0, 0.0, 18.73], [-11.54, 14.69, 18.73], [2.31, 3.26, 21.03], [0.0, 4.9, 21.03], [0.0, 0.0, 23.34], [-11.54, 14.69, 23.34], [2.18, 3.31, 25.64], [-0.07, 5.01, 25.75], [-9.38, 19.0, 27.93], [-11.87, 14.47, 27.8], [-2.31, 3.73, 7.75], [-4.62, 5.1, 6.93], [0.01, 6.47, 9.43], [2.31, 8.11, 9.53], [-2.31, 3.26, 11.8], [-4.62, 4.9, 11.8], [0.0, 6.53, 14.11], [2.31, 8.16, 14.11], [-2.31, 3.26, 16.42], [-4.62, 4.9, 16.42], [0.0, 6.53, 18.73], [2.31, 8.16, 18.73], [-2.31, 3.26, 21.03], [-4.62, 4.9, 21.03], [0.0, 6.53, 23.34], [2.31, 8.16, 23.34], [-2.22, 3.19, 25.67], [-4.51, 4.82, 25.54], [0.0, 6.85, 27.96], [2.51, 8.02, 27.93], [0.58, 6.72, 49.81], [2.78, 7.6, 50.67], [-2.22, 3.29, 49.31], [0.33, 4.21, 49.16], [1.09, 4.58, 46.64], [3.56, 5.52, 46.74], [-1.26, 1.29, 45.44], [1.2, 2.24, 45.44], [0.12, 6.51, 42.93], [2.59, 7.46, 42.93], [-2.19, 3.25, 41.67], [0.28, 4.2, 41.67], [1.04, 4.55, 39.16], [3.51, 5.5, 39.16], [-1.26, 1.29, 37.9], [1.2, 2.24, 37.89], [0.12, 6.51, 35.39], [2.59, 7.46, 35.39], [-2.17, 3.27, 34.16], [0.34, 4.2, 34.02], [1.36, 4.78, 31.62], [3.79, 5.67, 31.58], [-1.15, 1.6, 30.57], [1.46, 2.35, 30.24], [-11.42, 15.86, 49.81], [-9.22, 16.74, 50.67], [-9.6, 18.96, 49.31], [-11.67, 13.35, 49.16], [-10.91, 13.71, 46.64], [-8.45, 14.66, 46.74], [-8.65, 16.95, 45.44], [-10.8, 11.38, 45.44], [-11.88, 15.65, 42.93], [-9.41, 16.6, 42.93], [-9.57, 18.91, 41.67], [-11.72, 13.34, 41.67], [-10.96, 13.69, 39.16], [-8.49, 14.64, 39.16], [-8.65, 16.95, 37.9], [-10.8, 11.38, 37.89], [-11.88, 15.65, 35.39], [-9.41, 16.6, 35.39], [-9.57, 18.92, 34.14], [-11.69, 13.34, 34.1], [-10.82, 13.75, 31.67], [-8.54, 15.13, 31.7], [-8.27, 17.15, 29.75], [-10.3, 11.62, 30.15], [-9.57, 11.94, 49.81], [-7.37, 12.82, 50.67], [-7.75, 15.04, 49.31], [-9.82, 9.43, 49.16], [-9.07, 9.8, 46.64], [-6.6, 10.75, 46.74], [-6.8, 13.04, 45.44], [-4.33, 13.99, 45.44], [-10.03, 11.73, 42.93], [-7.56, 12.68, 42.93], [-7.73, 15.0, 41.67], [-9.87, 9.42, 41.67], [-9.11, 9.78, 39.16], [-6.64, 10.73, 39.16], [-6.8, 13.04, 37.9], [-4.33, 13.99, 37.89], [-10.03, 11.73, 35.39], [-7.56, 12.68, 35.39], [-7.68, 15.03, 34.21], [-9.83, 9.44, 34.08], [-9.09, 9.67, 31.54], [-6.68, 10.75, 31.67], [-7.07, 13.2, 30.83], [-4.45, 13.69, 30.62], [-7.73, 8.02, 49.81], [-5.53, 8.9, 50.67], [-5.91, 11.12, 49.31], [-3.36, 12.04, 49.16], [-2.61, 12.41, 46.64], [-4.75, 6.83, 46.74], [-4.96, 9.12, 45.44], [-2.49, 10.08, 45.44], [-8.19, 7.82, 42.93], [-5.72, 8.77, 42.93], [-5.88, 11.08, 41.67], [-3.41, 12.03, 41.67], [-2.65, 12.39, 39.16], [-4.8, 6.81, 39.16], [-4.96, 9.12, 37.9], [-2.49, 10.08, 37.89], [-8.19, 7.82, 35.39], [-5.72, 8.77, 35.39], [-5.88, 11.07, 34.16], [-3.4, 11.99, 34.11], [-2.52, 12.23, 31.63], [-4.8, 6.8, 31.69], [-5.24, 9.04, 30.26], [-2.59, 9.75, 30.05], [-1.27, 10.63, 49.81], [-3.68, 4.99, 50.67], [-4.06, 7.21, 49.31], [-1.51, 8.13, 49.16], [-0.76, 8.49, 46.64], [-2.91, 2.91, 46.74], [-3.11, 5.2, 45.44], [-0.64, 6.16, 45.44], [-1.73, 10.43, 42.93], [-3.87, 4.85, 42.93], [-4.03, 7.16, 41.67], [-1.56, 8.12, 41.67], [-0.8, 8.47, 39.16], [-2.95, 2.89, 39.16], [-3.11, 5.2, 37.9], [-0.64, 6.16, 37.89], [-1.73, 10.43, 35.39], [-3.87, 4.85, 35.39], [-4.03, 7.17, 34.17], [-1.57, 8.11, 34.1], [-0.9, 8.24, 31.55], [1.49, 9.45, 31.71], [-3.34, 5.02, 30.14], [-0.68, 5.87, 30.34]], "relaxed_positions_A": [[-6.93, 16.79, 7.75], [-9.23, 18.15, 6.93], [-9.22, 13.0, 9.43], [-6.92, 14.64, 9.53], [-6.92, 16.32, 11.8], [-9.23, 17.95, 11.8], [-9.23, 13.06, 14.11], [-6.92, 14.69, 14.11], [-6.92, 16.32, 16.42], [-9.23, 17.95, 16.42], [-9.23, 13.06, 18.73], [-6.92, 14.69, 18.73], [-6.92, 16.32, 21.03], [-9.23, 17.95, 21.03], [-9.23, 13.06, 23.34], [-6.92, 14.69, 23.34], [-6.96, 16.2, 25.66], [-9.24, 17.8, 25.43], [-9.38, 13.03, 27.92], [-7.15, 14.85, 28.14], [-2.31, 10.26, 7.75], [-4.62, 11.63, 6.93], [-4.61, 6.47, 9.43], [-2.3, 8.11, 9.53], [-2.31, 9.79, 11.8], [-4.62, 11.42, 11.8], [-4.62, 6.53, 14.11], [-2.31, 8.16, 14.11], [-2.31, 9.79, 16.42], [-4.62, 11.42, 16.42], [-4.62, 6.53, 18.73], [-2.31, 8.16, 18.73], [-2.31, 9.79, 21.03], [-4.62, 11.42, 21.03], [-4.62, 6.53, 23.34], [-2.31, 8.16, 23.34], [-2.33, 10.0, 25.53], [-4.59, 11.67, 25.8], [-4.51, 6.16, 27.97], [-2.42, 8.3, 27.77], [-6.93, 10.26, 7.75], [-9.23, 11.63, 6.93], [-4.61, 13.0, 9.43], [-6.92, 8.11, 9.53], [-6.92, 9.79, 11.8], [-9.23, 11.42, 11.8], [-4.62, 13.06, 14.11], [-6.92, 8.16, 14.11], [-6.92, 9.79, 16.42], [-9.23, 11.42, 16.42], [-4.62, 13.06, 18.73], [-6.92, 8.16, 18.73], [-6.92, 9.79, 21.03], [-9.23, 11.42, 21.03], [-4.62, 13.06, 23.34], [-6.92, 8.16, 23.34], [-6.77, 9.86, 25.62], [-9.25, 11.32, 25.66], [-4.53, 13.72, 27.91], [-6.52, 8.22, 27.89], [2.3, 3.73, 7.75], [0.0, 5.1, 6.93], [-9.22, 19.53, 9.43], [-11.53, 14.64, 9.53], [2.31, 3.26, 11.8], [0.0, 4.9, 11.8], [0.0, 0.0, 14.11], [-11.54, 14.69, 14.11], [-11.54, 16.32, 16.42], [0.0, 4.9, 16.42], [0.0, 0.0, 18.73], [-11.54, 14.69, 18.73], [2.31, 3.26, 21.03], [0.0, 4.9, 21.03], [0.0, 0.0, 23.34], [-11.54, 14.69, 23.34], [2.21, 3.31, 25.65], [-0.07, 4.99, 25.74], [-9.38, 18.97, 27.95], [-11.86, 14.47, 27.8], [-2.31, 3.73, 7.75], [-4.62, 5.1, 6.93], [0.01, 6.47, 9.43], [2.31, 8.11, 9.53], [-2.31, 3.26, 11.8], [-4.62, 4.9, 11.8], [0.0, 6.53, 14.11], [2.31, 8.16, 14.11], [-2.31, 3.26, 16.42], [-4.62, 4.9, 16.42], [0.0, 6.53, 18.73], [2.31, 8.16, 18.73], [-2.31, 3.26, 21.03], [-4.62, 4.9, 21.03], [0.0, 6.53, 23.34], [2.31, 8.16, 23.34], [-2.22, 3.16, 25.69], [-4.49, 4.83, 25.52], [-0.01, 6.81, 27.97], [2.5, 7.99, 27.95], [0.58, 6.72, 49.83], [2.78, 7.6, 50.69], [-2.22, 3.29, 49.32], [0.33, 4.21, 49.18], [1.08, 4.58, 46.66], [3.55, 5.52, 46.76], [-1.27, 1.29, 45.46], [1.2, 2.24, 45.46], [0.12, 6.51, 42.95], [2.59, 7.46, 42.95], [-2.19, 3.25, 41.69], [0.28, 4.2, 41.69], [1.04, 4.55, 39.18], [3.51, 5.5, 39.18], [-1.27, 1.29, 37.91], [1.2, 2.24, 37.91], [0.12, 6.51, 35.41], [2.59, 7.46, 35.4], [-2.16, 3.27, 34.17], [0.33, 4.2, 34.05], [1.35, 4.77, 31.62], [3.76, 5.69, 31.62], [-1.17, 1.6, 30.59], [1.44, 2.33, 30.26], [-11.42, 15.85, 49.83], [-9.22, 16.74, 50.69], [-9.6, 18.96, 49.32], [-11.67, 13.35, 49.18], [-10.92, 13.71, 46.66], [-8.45, 14.66, 46.76], [-8.65, 16.95, 45.46], [-10.8, 11.38, 45.46], [-11.88, 15.65, 42.95], [-9.41, 16.6, 42.95], [-9.57, 18.91, 41.69], [-11.72, 13.34, 41.69], [-10.96, 13.69, 39.18], [-8.49, 14.64, 39.18], [-8.65, 16.95, 37.91], [-10.8, 11.38, 37.91], [-11.88, 15.65, 35.41], [-9.41, 16.6, 35.4], [-9.57, 18.92, 34.15], [-11.69, 13.34, 34.13], [-10.84, 13.72, 31.67], [-8.55, 15.12, 31.71], [-8.3, 17.17, 29.76], [-10.28, 11.62, 30.14], [-9.57, 11.94, 49.83], [-7.37, 12.82, 50.69], [-7.76, 15.04, 49.32], [-9.82, 9.43, 49.18], [-9.07, 9.8, 46.66], [-6.6, 10.74, 46.76], [-6.8, 13.04, 45.46], [-4.34, 13.99, 45.46], [-10.04, 11.73, 42.95], [-7.57, 12.68, 42.95], [-7.73, 15.0, 41.69], [-9.87, 9.42, 41.69], [-9.11, 9.77, 39.18], [-6.64, 10.73, 39.18], [-6.8, 13.04, 37.91], [-4.34, 13.99, 37.91], [-10.04, 11.73, 35.41], [-7.57, 12.68, 35.4], [-7.69, 15.03, 34.21], [-9.84, 9.43, 34.1], [-9.1, 9.67, 31.54], [-6.69, 10.72, 31.68], [-7.06, 13.19, 30.93], [-4.47, 13.68, 30.64], [-7.73, 8.02, 49.83], [-5.53, 8.9, 50.69], [-5.91, 11.12, 49.32], [-3.36, 12.04, 49.18], [-2.61, 12.41, 46.66], [-4.75, 6.83, 46.76], [-4.96, 9.12, 45.46], [-2.49, 10.07, 45.46], [-8.19, 7.82, 42.95], [-5.72, 8.77, 42.95], [-5.88, 11.08, 41.69], [-3.41, 12.03, 41.69], [-2.65, 12.39, 39.18], [-4.8, 6.81, 39.18], [-4.96, 9.12, 37.91], [-2.49, 10.07, 37.91], [-8.19, 7.82, 35.41], [-5.72, 8.77, 35.4], [-5.88, 11.07, 34.17], [-3.41, 11.99, 34.14], [-2.52, 12.26, 31.66], [-4.79, 6.82, 31.72], [-5.22, 9.04, 30.26], [-2.58, 9.74, 30.03], [-1.27, 10.63, 49.83], [-3.68, 4.99, 50.69], [-4.06, 7.21, 49.32], [-1.51, 8.13, 49.18], [-0.76, 8.49, 46.66], [-2.91, 2.91, 46.76], [-3.11, 5.2, 45.46], [-0.64, 6.16, 45.46], [-1.73, 10.43, 42.95], [-3.87, 4.85, 42.95], [-4.03, 7.16, 41.69], [-1.57, 8.12, 41.69], [-0.8, 8.47, 39.18], [-2.95, 2.89, 39.18], [-3.11, 5.2, 37.91], [-0.64, 6.16, 37.91], [-1.73, 10.43, 35.41], [-3.87, 4.85, 35.4], [-4.02, 7.17, 34.19], [-1.56, 8.11, 34.12], [-0.91, 8.22, 31.55], [1.48, 9.45, 31.75], [-3.39, 5.0, 30.16], [-0.7, 5.85, 30.36]], "largest_force_eV_per_A": 0.037}, "notes_on_the_results": {"warnings": ["r²SCAN inverts InSb's bands, at least with spin–orbit coupling, so its shifts are those of its p and s levels at Γ, which were told apart once beforehand. Its edges are less sure for that."]}, "run_times": ["structure search with the learned potential PET-MAD and D3 (220 atoms): 326 s on 16 vCPUs (AMD EPYC).", "r²SCAN+rVV10 potentials and edges of a bulk crystal in our DFT code, 2 runs (2 to 4 atoms): 5 to 6 s each on 16 vCPUs (AMD EPYC).", "HSE06 band edges of a bulk crystal in our DFT code, 2 runs (2 to 4 atoms): 6 to 26 s each on 16 vCPUs (AMD EPYC, Intel Xeon).", "r²SCAN+rVV10 relaxation of a slab in our DFT code, 3 runs (100 to 220 atoms): 145 to 1,494 s each on 16 vCPUs (AMD EPYC, Intel Xeon).", "r²SCAN+rVV10 single point of a slab in our DFT code (220 atoms): 323 s on 60 vCPUs (AMD EPYC).", "r²SCAN+rVV10 single point of a slab in our DFT code, 2 runs (100 to 120 atoms): 129 to 221 s each on 16 vCPUs (AMD EPYC)."]}